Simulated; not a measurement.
{"property": "segregation of a dopant, solute or vacancy to a planar fault", "host": "NiAl", "host_structure": "B2", "fault": "antiphase boundary on (1 1 2), with a shift of 1/2[1 1 -1]", "guest": "Hf on a site of Al", "series": ["Guests on sites of Al at the antiphase boundary on (1 1 2), with a shift of 1/2[1 1 -1] in B2 NiAl"], "definition": "A segregation energy is that of the cell with the guest at a site, less that with it at the reference, 12.3 Å from the fault's middle. A negative one means that the fault binds the guest.", "method": "r²SCAN, with plane waves and PAW, in a fixed periodic cell of 168 sites, in which the faults lie 25 Å apart and the guest 8.1 Å from its images. The learned potential PET-MAD, which knows no charge, relaxed 15 starts, with the guest or its neighbours pushed off each site. r²SCAN relaxed every atom, from each ideal site, keeping each start's symmetry. The plane waves faded out smoothly about a cutoff of 480 eV, with Gaussian smearing of 0.2 eV, and energies are taken to zero width. It was relaxed on 3×3×1 k-points, and its energy is on 9×7×2. The DFT code's search for lower electronic states ran on each final structure, on the coarser mesh, and included magnetic ones. PBEsol and RPBE repeated the main sites as single points on r²SCAN's structures, at 360 and 360 eV. The structures were scaled by 0.999 for PBEsol and 1.018 for RPBE, which brings the pure host to that functional's own volume. There is no spin–orbit coupling, and no vibration or temperature. Neighbours are listed out to 3.03 Å, or to 1.22 times the nearest one's distance if that is more.", "known_errors": "These segregation energies haven't been checked against measurements. Wider or longer cells, or denser k-meshes, moved the energies of ten substitutional solutes in nonmagnetic elemental metals by 0.005 eV (5%) on average, and at most by 0.02. Larger cells weren't tried in compounds. A search with three times the starts and no symmetry changed one of 13 cases drawn at random, none of them an interstitial, by over 0.01 eV. That was Ni in TiN, by 0.06, which can leave its site in several directions. A metal's expansion is an estimate, corrected by the finer mesh's stress and a guessed stiffness, and can differ by 0.05 Å from its relaxed structure's.", "segregation_energy_on_the_site_nearest_the_fault's_middle_eV": {"r2SCAN": -0.327, "PBEsol": -0.32, "RPBE": -0.314}, "agreement": "The methods agree on the sign. They span 0.013, or 4% of their mean size.", "lowest_site_near_the_fault": {"height_ang": -1.78, "segregation_energy_eV": {"r2SCAN": -0.339, "PBEsol": -0.332, "RPBE": -0.311}}, "sites": [{"height_ang": -0.64, "segregation_energy_eV": {"r2SCAN": -0.327, "PBEsol": -0.32, "RPBE": -0.314}, "r2SCAN": {"without_the_guest": {"neighbours_ang": "2 Ni at 2.422, 1 Ni at 2.462, 1 Ni at 2.471, 1 Ni at 2.496, 1 Al at 2.655, 2 Al at 2.712, 2 Ni at 2.738, 1 Al at 2.740, 2 Al at 3.000", "bader_charge_e": 1.58}, "neighbours_ang": "3 Ni at 2.533, 1 Ni at 2.558, 1 Ni at 2.577, 1 Al at 2.710, 2 Ni at 2.715, 2 Al at 2.803, 1 Al at 2.882, 2 Al at 3.025, 1 Ni at 3.077", "move_off_the_site_ang": 0.09, "bader_charge_e": 1.37, "segregation_on_the_coarser_mesh_eV": -0.346}}, {"height_ang": -1.78, "segregation_energy_eV": {"r2SCAN": -0.339, "PBEsol": -0.332, "RPBE": -0.311}, "r2SCAN": {"without_the_guest": {"neighbours_ang": "1 Ni at 2.448, 3 Ni at 2.457, 2 Ni at 2.483, 1 Ni at 2.513, 1 Al at 2.655, 2 Al at 2.797, 1 Al at 2.883, 1 Ni at 2.982, 2 Al at 3.000", "bader_charge_e": 1.8}, "neighbours_ang": "1 Ni at 2.537, 2 Ni at 2.547, 1 Ni at 2.567, 1 Ni at 2.576, 2 Ni at 2.595, 1 Al at 2.715, 1 Ni at 2.832, 2 Al at 2.887, 2 Al at 3.002, 1 Al at 3.025", "move_off_the_site_ang": 0.13, "bader_charge_e": 1.43, "segregation_on_the_coarser_mesh_eV": -0.358}}, {"height_ang": -2.92, "segregation_energy_eV": {"r2SCAN": -0.019}, "r2SCAN": {"without_the_guest": {"neighbours_ang": "1 Ni at 2.468, 4 Ni at 2.478, 2 Ni at 2.495, 1 Ni at 2.602, 1 Al at 2.740, 2 Al at 2.797, 1 Al at 2.849, 2 Al at 2.888", "bader_charge_e": 1.93}, "neighbours_ang": "3 Ni at 2.529, 1 Ni at 2.541, 2 Ni at 2.553, 1 Ni at 2.564, 1 Ni at 2.618, 1 Al at 2.840, 2 Al at 2.862, 1 Al at 2.919, 2 Al at 2.925", "move_off_the_site_ang": 0.01, "bader_charge_e": 1.48, "segregation_on_the_coarser_mesh_eV": -0.027}}, {"height_ang": -11.12, "segregation_energy_eV": {"r2SCAN": 0.007}, "r2SCAN": {"without_the_guest": {"neighbours_ang": "8 Ni at 2.481, 6 Al at 2.863", "bader_charge_e": 1.94}, "neighbours_ang": "2 Ni at 2.537, 5 Ni at 2.551, 1 Ni at 2.554, 4 Al at 2.910, 2 Al at 2.925", "move_off_the_site_ang": 0.01, "bader_charge_e": 1.49, "segregation_on_the_coarser_mesh_eV": 0.0}}, {"height_ang": -12.29, "role": "the reference", "stands_at_eV": 0.0, "r2SCAN": {"without_the_guest": {"neighbours_ang": "8 Ni at 2.481, 6 Al at 2.863", "bader_charge_e": 1.94}, "neighbours_ang": "2 Ni at 2.537, 6 Ni at 2.551, 4 Al at 2.910, 2 Al at 2.925", "move_off_the_site_ang": 0.0, "bader_charge_e": 1.49}}], "relaxation_volume_at_the_reference_from_the_cell's_pressure_r2SCAN_ang3": 9.3, "clean_fault_r2SCAN": {"energy_mJ_per_m2": 826, "expansion_along_the_normal_ang": 0.14, "volume_for_each_site_ang3": 11.81}, "perfect_crystal_r2SCAN": {"space_group": "Pm-3m (221)", "unstrained_cell_to_which_the_indices_refer": {"a_ang": 2.864, "b_ang": 2.864, "c_ang": 2.864, "alpha": 90.0, "beta": 90.0, "gamma": 90.0}, "bulk_modulus_at_fixed_shape_and_sites_GPa": 176}, "structures_r2SCAN": {"about": "The atoms are those nearest the guest, in Å from it, with z along the fault's normal.", "cell_ang": [[8.1, 0.0, 0.0], [0.0, 9.921, 0.0], [-2.025, -2.5, 24.695]], "at_a_height_of_-0.64_ang": ["Hf 0.000 0.000 0.000", "Ni 2.056 -0.675 -1.316", "Ni 0.003 2.533 0.040", "Ni -2.058 -0.673 -1.315", "Ni 0.001 -2.558 0.018", "Ni 0.000 0.959 -2.392", "Al -0.001 -0.686 2.622", "Ni 2.047 -1.286 1.233", "Ni -2.049 -1.289 1.232", "Al -2.111 1.234 1.370", "Al 2.110 1.238 1.370", "Al -0.001 -1.547 -2.432", "Al 2.036 1.868 -1.231", "Al -2.035 1.870 -1.229", "Ni -0.001 1.803 2.493", "Al -2.025 -3.098 -1.261", "Al 2.024 -3.099 -1.263", "Ni -0.001 -3.102 2.494", "Al 4.049 0.011 -0.107", "Al 2.025 0.163 -3.580", "Al -2.026 0.163 -3.579", "Ni 2.040 0.241 3.620", "Ni -2.042 0.241 3.621", "Al -0.001 3.426 -2.382", "Ni -2.019 3.698 1.205", "Ni 2.020 3.701 1.206", "Al 2.025 -3.766 1.320", "Al -2.025 -3.768 1.320"], "at_the_reference": ["Hf 0.000 0.000 0.000", "Ni 0.000 2.537 0.001", "Ni 0.000 -2.537 -0.001", "Ni -2.074 0.854 1.215", "Ni 0.000 0.837 -2.410", "Ni 0.000 -0.837 2.410", "Ni 2.074 -0.854 -1.215", "Ni -2.075 -0.856 -1.214", "Ni 2.075 0.856 1.214", "Al -2.059 -1.673 1.194", "Al -2.060 1.673 -1.194", "Al 2.060 -1.673 1.194", "Al 2.059 1.673 -1.194", "Al 0.000 -1.689 -2.389", "Al 0.000 1.689 2.389", "Al 0.000 3.295 -2.352", "Al 0.000 -3.295 2.352", "Al 4.050 0.000 0.000", "Al -2.023 3.315 1.180", "Al 2.023 -3.315 -1.180", "Al -2.023 -3.316 -1.179", "Al 2.023 3.316 1.179", "Al -2.023 0.015 3.533", "Al -2.023 -0.015 -3.533", "Al 2.023 0.015 3.533", "Al 2.023 -0.015 -3.533"]}, "run_times": ["r²SCAN relaxation of the perfect crystal, in the DFT code (2 atoms): 16 s on 8 vCPUs (AMD EPYC).", "a search of a boundary's structures on the learned potential PET-MAD (42 atoms): 54 s on 16 vCPUs (AMD EPYC).", "r²SCAN relaxation of a fault, with single points of it and of the perfect crystal, in the DFT code (42 atoms): 952 s on 16 vCPUs (AMD EPYC).", "a search of a guest's sites and forms on the learned potential PET-MAD (168 atoms): 65 s on 16 vCPUs (Intel Xeon).", "r²SCAN runs of the wide cell without a guest, in the DFT code, 2 runs (168 atoms): 305 to 805 s each on 16 vCPUs (AMD EPYC, Intel Xeon 6975P-C).", "r²SCAN relaxation and single point of a guest at one site, in the DFT code, 5 runs (168 atoms): 972 to 1,807 s each on 32 vCPUs (AMD EPYC 9755, Intel Xeon).", "PBEsol search for the perfect crystal's volume, in the DFT code (2 atoms): 5 s on 8 vCPUs (AMD EPYC).", "PBEsol single points on r²SCAN's structures, in the DFT code, 3 runs (168 atoms): 893 to 1,718 s each on 16 vCPUs (AMD EPYC 9755, Intel Xeon 6975P-C).", "RPBE search for the perfect crystal's volume, in the DFT code (2 atoms): 7 s on 8 vCPUs (AMD EPYC).", "RPBE single points on r²SCAN's structures, in the DFT code (168 atoms): 977 s on 16 vCPUs (AMD EPYC 9755).", "RPBE single points on r²SCAN's structures, in the DFT code, 2 runs (168 atoms): 728 to 735 s each on 32 vCPUs (AMD EPYC 9755)."]}